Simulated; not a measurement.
{"formula": "Mn2Cu3Sb4", "space_group": "P6_3/mmc", "property": "Bader charges", "method": {"name": "r²SCAN, with Bader's analysis of the density", "program": "our DFT code", "known_error": "In our tests on over 100 crystals, our DFT code's and VASP's mean charges of an element differed by 0.01 e in the median, and by about 0.3 e at most, in perchlorates, where our DFT code's match a calculation with all the electrons."}, "notes": ["Sites are numbered by element in the order of the structure's list, and are given only where an element's atoms differ by 0.05 e or more.", "A Bader charge is not an oxidation state: in a salt it's usually smaller, and in an alloy it also counts how the atoms share the space.", "Our own script averages the atoms' charges, and gives any maximum of the density on a bond between two like atoms of a non-metal or metalloid to those atoms.", "Electrons between the atoms, as in an electride, count as an atom's unless the density has a maximum there.", "The values leave out spin–orbit coupling.", "The remaining notes are on the crystal's structure and ground state.", "r²SCAN can give a metal moments that are too large, or that the real one lacks, and can choose the wrong order."], "structure": {"cell": {"a": 8.548, "c": 5.312}, "sites": [["Mn", "2a", 0, 0, 0], ["Mn", "2c", "1/3", "2/3", 0.25], ["Cu", "6g", 0.5, 0, 0], ["Sb", "2d", "1/3", "2/3", 0.75], ["Sb", "6h", 0.1557, 0.3114, 0.25]], "relaxed_in": "r²SCAN", "starting_structure": "a guess, made by putting other elements into another crystal's structure, and relaxing or resizing it with learned potentials"}, "values": {"mean_charges_e": {"Mn": 0.5, "Cu": 0.01, "Sb": -0.25}, "charges_of_unlike_sites_e": {"Mn1": 0.41, "Mn2": 0.59}, "mean_basin_volumes_Å3": {"Mn": 11.8, "Cu": 14.0, "Sb": 25.6}}, "ground_state": {"method": "r²SCAN", "program": "our DFT code", "energy_above_hull_meV_per_atom": 90, "magnetic_order": "ferromagnetic"}, "run_times": {"this_property": ["Our DFT code, r²SCAN single point with Bader charges (18 atoms, 360 k-points, spin-polarised): 53 s on 16 vCPUs (AMD EPYC)."]}}